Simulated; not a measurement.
{"film": "amorphous InGaZnO₄ of low density (5.53 g/cm³)", "defect": "an oxygen vacancy", "series": "Oxygen vacancies in amorphous InGaZnO₄ of low density (5.53 g/cm³), from site to site", "method": "Plane-wave PAW DFT in our DFT code, at the one k-point (¼, ¼, ¼) and at the film's own fixed lattice. r²SCAN found the structures, with the middle of a smooth cutoff at 330 eV in the searches and then at 540 eV. HSE06, DD-PBE0 and HISS are single points at those structures, at 510 eV. DD-PBE0 has 1/ε∞ = 0.292 of exact exchange, by the film's calculated ε∞, and HISS is a double range-separated hybrid. An even number of electrons was relaxed without spin, and then tested for a lower magnetic state in r²SCAN, but in the hybrids only at saddles with a narrow gap. \"HSE06, relaxed\" is no single point, but has each structure converged again in HSE06. At each charge DFT relaxed starting structures about the site, and for a full shell that stayed there a learned potential proposed more. The lowest form at the site was taken, which needn't be the lowest in the cell. Where hops were searched, it then settled, step by step, into any lower minimum that it reaches with its electrons kept, either over less than 0.2 eV or, if that minimum is no hop away, by a way no higher than its lowest hop. Values are for the settled form unless they say otherwise. A vacancy lies at that O site of the perfect film which is left over when all O are matched to those by the least movement, so it can move while trapped electrons stay on some of the same metals. An ionised one often settles at another site, and its main level then includes that move. Annealing, which wasn't done, would let an ionised one find lower sites and the glass close up further about it, and so raise its levels. A hop moves an O or H by over 1.5 Å to another site, or changes what an H is bonded to. It keeps any trapped electrons at every minimum and saddle on its way, and in r²SCAN has a barrier back of at least 0.15 eV. Its barrier is r²SCAN's highest saddle over the start, with no zero-point energy or correction for images. Where it has several, those within 0.1 eV of that one were tested too, and some lower ones, as where its prefactor is large. Its rate adds the waiting time over any of them that lengthens the wait by a quarter or more in some method. An untested one may still be the slowest. A rate is along that one way, and counts no time in any minimum but the start. A hop's end may fall further. A single hop may be undone, so these aren't the activation energies of diffusion. Climbing-image nudged elastic bands (NEBs) ran towards the likeliest neighbouring minima. A saddle was sought at each hump, and any that converged was relaxed down both sides, until saddles, or NEBs with no hump, joined the two ends, or a few rounds had run. The lowest hops found are given, with each sort of end in turn. Rates are from harmonic transition-state theory with quantum modes and no thermal expansion, times Skodje and Truhlar's tunnelling factor for a parabolic barrier. A prefactor is one saddle's rate divided by exp(−barrier/kT), so it includes the zero-point energy, which the barrier leaves out. Every method's rate has r²SCAN's prefactor, in which any other mode within 15 cm⁻¹ of zero counts as 15. The modes are the whole cell's, at the lower cutoff. Structures and charges are r²SCAN's. In, Ga and Zn count as bonded to O within 2.65, 2.35 and 2.5 Å, and to H within 2.45, 2.2 and 2.25. A bond to O is broken or made if it passes that by 0.15 Å on both sides. Coordinates are in Å from the O, the vacant site, the H or the middle of two H.", "film's_making": "The film is modelled by 8 cubic, periodic and stoichiometric cells of 168 atoms, with no surface and no hydrogen of their own. A learned potential cooled each from a melt, at 10 K/ps from 1,900 to 700 K, in a swollen box that it then released, which left it less dense, with wider voids. r²SCAN relaxed the cells to zero pressure, though a cube keeps a shear stress of about 1 GPa, and aged them: it put a vacancy (neutral, and +2) or a proton at each O, or a hydride beside each metal atom, relaxed, undid that and relaxed again, and kept any form that was over 0.04 eV lower with no O–O or metal–metal bond. A wider search can still find lower ones. A sputtered or ALD film isn't made so, and its structure may differ.", "known_errors": "At 34 sites r²SCAN's search was repeated with twice the effort and another seed. Of their 50 lowest barriers, 37 stayed within 0.05 eV. The rest moved by a median of 24%, and three several-fold, mostly as the defect began in another form. At the full cutoff and with opposite finite differences, 12 hops' r²SCAN prefactors moved by 0.08 of a decade (root mean square; 20%), but the harmonic approximation itself wasn't tested. Converged again in cells eight times as large, in r²SCAN at the lower cutoff, 61 barriers moved by 0.10 eV (root mean square; 12% of their mean), and most where the defect rearranges the film widely. Nine more had saddles whose filled level lay over r²SCAN's conduction edge or within 0.3 eV of it, and at least four of those ionised. Even with their electrons kept at the defect, the nine fell by 25% on average (17% in HSE06 at those structures), and two by over 75%. At the same structures, 31 r²SCAN barriers differed in VASP by 0.05 eV (root mean square; 6%). Against the RPA at the same structures, 36 barriers of defects with H were on average 12% lower in r²SCAN, and 7 to 8% in HSE06 and DD-PBE0, while HISS's scattered by 12%. For 24 of bare vacancies, the root mean square difference was 5% in HSE06 and DD-PBE0, 10% in r²SCAN and 14% in HISS. ", "lab_check": "We found no measured barrier or rate that is known to be this defect's, so these values are unchecked. Models of films' anneals and transistors' drift that were built on like calculations have missed their tests against measurements.", "cell": {"atoms": "In24 Ga24 Zn24 O96", "side_Å": 13.09, "film's_density_g/cm³": 5.53}, "site": "cell 5, site 99 (In2Ga), an O that was chosen at random, apart from its cell's others", "charges": [{"charge": "+2", "start": {"vacant_O_site_in_the_perfect_film,_which_isn't_the_chosen_one": {"its_metals_(and_how_many_O_each_has)": "Ga at 1.86 Å (4 O), Zn at 2.00 Å (4 O), Zn at 2.13 Å (6 O), In at 2.29 Å (5 O)", "Bader_charge_e": -1.31, "electron's_potential_energy_over_the_mean_at_O_eV": 0.33}}, "search": "20 relaxations at neighbouring places, 39 NEBs and 51 saddles", "hops": [{"hop": "the vacancy moves", "saddles_on_the_way": 2, "film's_change": {"furthest_move": "O by 2.50 Å", "move_over_0.5_Å": "1 O, 1 Ga and 1 Zn", "bonds_broken": "1 In–O and 1 Zn–O", "bonds_made": "1 Ga–O and 2 Zn–O"}, "saddle": {"its_unstable_mode_moves_most": "O", "moving_O's_metals": "Ga at 1.74 Å (4 O), In at 2.02 Å (6 O)", "atoms_within_3.5_Å_of_the_moving_O_xyz": "O 0.00 0.00 0.00; Ga 1.66 0.38 0.37; In -1.98 -0.31 0.20; O -1.54 -2.32 -0.65; O 2.74 -0.84 -0.58; Zn -0.36 -2.71 1.10; O 1.94 2.22 0.31; O -2.68 0.08 -1.74; O -1.95 -1.89 1.86; O 0.60 -1.14 -3.04; O -2.79 0.77 1.75; Ga 2.12 -1.62 -2.10; O 1.41 -3.02 0.72; O 2.91 0.35 1.86", "imaginary_wavenumber_cm⁻¹": 101}, "end": {"metals_about_the_emptied_site": "In2Ga"}, "end_over_the_start_eV": {"r²SCAN": 0.07, "HSE06": 0.15, "DD-PBE0": 0.17, "HISS": 0.26, "HSE06, relaxed": 0.14}, "barrier's_range_across_methods": {"eV": 0.07, "percent_of_their_mean": 14}, "zero-point_change_eV": -0.04, "rates": {"100 °C": {"prefactor_THz": 17.0, "log10_of_the_rate_per_second": {"r²SCAN": 6.9, "HSE06": 6.4, "DD-PBE0": 6.3, "HISS": 5.9, "HSE06, relaxed": 6.3}, "range_in_decades": 1.0}, "250 °C": {"prefactor_THz": 16.0, "log10_of_the_rate_per_second": {"r²SCAN": 8.7, "HSE06": 8.3, "DD-PBE0": 8.2, "HISS": 8.0, "HSE06, relaxed": 8.3}, "range_in_decades": 0.7}, "400 °C": {"prefactor_THz": 15.0, "log10_of_the_rate_per_second": {"r²SCAN": 9.6, "HSE06": 9.4, "DD-PBE0": 9.3, "HISS": 9.1, "HSE06, relaxed": 9.3}, "range_in_decades": 0.5}}}, {"hop": "the vacancy moves", "saddles_on_the_way": 1, "film's_change": {"furthest_move": "O by 2.03 Å", "move_over_0.5_Å": "2 O and 1 Ga", "bonds_broken": "1 In–O", "bonds_made": "1 Ga–O"}, "saddle": {"its_unstable_mode_moves_most": "O", "moving_O's_metals": "Ga at 1.84 Å (4 O), In at 2.01 Å (5 O), Zn at 2.50 Å (5 O)", "atoms_within_3.5_Å_of_the_moving_O_xyz": "O 0.00 0.00 0.00; Ga -0.39 1.75 0.45; In -0.91 -0.87 -1.57; Zn 0.68 -0.21 2.40; O 0.73 1.64 1.90; Ga 2.12 0.07 -1.71; O -1.13 -2.51 0.34; O 0.73 0.03 -2.79; O 0.07 2.82 -0.94; O -2.05 2.52 0.95; O 2.87 1.52 -0.99; Zn 0.52 -3.40 -0.12", "imaginary_wavenumber_cm⁻¹": 97}, "end": {"metals_about_the_emptied_site": "In2Ga"}, "end_over_the_start_eV": {"r²SCAN": 0.42, "HSE06": 0.45, "DD-PBE0": 0.45, "HSE06, relaxed": 0.45}, "barrier_eV": {"r²SCAN": 0.6, "HSE06": 0.63, "DD-PBE0": 0.64, "HISS": 0.68, "HSE06, relaxed": 0.62}, "barrier's_range_across_methods": {"eV": 0.08, "percent_of_their_mean": 13}, "zero-point_change_eV": 0.0, "rates": {"100 °C": {"prefactor_THz": 4.5, "log10_of_the_rate_per_second": {"r²SCAN": 4.6, "HSE06": 4.2, "DD-PBE0": 4.1, "HISS": 3.4, "HSE06, relaxed": 4.2}, "range_in_decades": 1.1}, "250 °C": {"prefactor_THz": 4.6, "log10_of_the_rate_per_second": {"r²SCAN": 6.9, "HSE06": 6.6, "DD-PBE0": 6.5, "HISS": 6.1, "HSE06, relaxed": 6.7}, "range_in_decades": 0.8}, "400 °C": {"prefactor_THz": 4.7, "log10_of_the_rate_per_second": {"r²SCAN": 8.2, "HSE06": 8.0, "DD-PBE0": 7.9, "HISS": 7.6, "HSE06, relaxed": 8.0}, "range_in_decades": 0.6}}}, {"hop": "the vacancy moves", "saddles_on_the_way": 1, "film's_change": {"furthest_move": "O by 2.16 Å", "move_over_0.5_Å": "1 O, 1 Zn and 1 Ga", "bonds_broken": "2 Zn–O", "bonds_made": "1 Ga–O and 2 Zn–O"}, "saddle": {"its_unstable_mode_moves_most": "O", "moving_O's_metals": "Zn at 1.86 Å (4 O), Zn at 1.96 Å (4 O), Zn at 2.34 Å (4 O)", "atoms_within_3.5_Å_of_the_moving_O_xyz": "O 0.00 0.00 0.00; Zn -1.49 -0.61 0.92; Zn 1.90 0.35 0.36; Zn 0.20 -2.16 -0.90; Ga 0.15 2.28 -0.63; O 1.64 1.47 -1.32; Ga 1.09 0.34 -2.67; O -2.74 -0.09 -1.21; O 1.17 -1.45 -2.38; Zn 0.79 -1.99 2.20; O 2.43 -0.90 1.78; O -0.95 -1.44 2.73; O 2.04 2.08 1.44; O -1.36 2.53 -1.57; O 1.08 -3.13 0.56; O -3.16 0.22 1.39", "imaginary_wavenumber_cm⁻¹": 190}, "end": {"metals_about_the_emptied_site": "Zn4"}, "end_over_the_start_eV": {"r²SCAN": -0.18, "HSE06": -0.15, "DD-PBE0": -0.12, "HISS": -0.02, "HSE06, relaxed": -0.19}, "barrier_eV": {"r²SCAN": 0.73, "HSE06": 0.79, "DD-PBE0": 0.84, "HISS": 0.99, "HSE06, relaxed": 0.79}, "barrier's_range_across_methods": {"eV": 0.27, "percent_of_their_mean": 32}, "zero-point_change_eV": -0.06, "rates": {"100 °C": {"prefactor_THz": 77.0, "log10_of_the_rate_per_second": {"r²SCAN": 4.1, "HSE06": 3.3, "DD-PBE0": 2.5, "HISS": 0.5, "HSE06, relaxed": 3.2}, "range_in_decades": 3.6}, "250 °C": {"prefactor_THz": 58.0, "log10_of_the_rate_per_second": {"r²SCAN": 6.8, "HSE06": 6.2, "DD-PBE0": 5.6, "HISS": 4.2, "HSE06, relaxed": 6.2}, "range_in_decades": 2.6}, "400 °C": {"prefactor_THz": 52.0, "log10_of_the_rate_per_second": {"r²SCAN": 8.3, "HSE06": 7.8, "DD-PBE0": 7.4, "HISS": 6.3, "HSE06, relaxed": 7.8}, "range_in_decades": 2.0}}}]}, {"charge": "0", "start": {"vacant_O_site_in_the_perfect_film": {"its_metals_(and_how_many_O_each_has)": "Ga at 1.84 Å (4 O), In at 2.05 Å (5 O), In at 2.34 Å (6 O)", "Bader_charge_e": -1.29, "electron's_potential_energy_over_the_mean_at_O_eV": 0.46}, "trapped_electrons": {"of_the_highest_filled_level": "In with 4 O has 18% (and gains 0.59 e), Ga with 3 O has 18% (and gains 0.57 e)", "closest_of_those_metals": "In–Ga at 2.65 Å, against 3.14 in the perfect film"}}, "search": "14 relaxations at neighbouring places, 14 NEBs and 12 saddles", "ionising": "It can give electrons to the conduction band. In r²SCAN the lowest such way found has its top 1.15 eV over the start. That is only an upper bound, and has no rate, since the band lies well over its true edge at this k-point. That way is lower than any hop that was found at this charge, so in r²SCAN it would probably ionise first.", "hops": [{"hop": "the vacancy moves", "saddles_on_the_way": 1, "film's_change": {"furthest_move": "O by 1.97 Å", "move_over_0.5_Å": "4 O, 1 In and 2 Ga", "bonds_broken": "2 In–O", "bonds_made": "1 In–O"}, "saddle": {"its_unstable_mode_moves_most": "O", "moving_O's_metals": "Ga at 1.84 Å (4 O), Ga at 1.95 Å (3 O), Zn at 2.32 Å (5 O), In at 2.39 Å (5 O)", "atoms_within_3.5_Å_of_the_moving_O_xyz": "O 0.00 0.00 0.00; Ga -1.57 -0.70 0.66; Ga 1.90 -0.01 0.44; Zn 0.74 0.95 -1.98; In 0.42 2.12 1.02; O 2.35 0.05 -1.37; O -2.24 -1.83 -0.64; O 0.45 2.75 -1.04; O -2.72 0.60 1.24; O -1.28 -2.17 1.80", "imaginary_wavenumber_cm⁻¹": 54}, "end": {"trapped_electrons": {"of_the_highest_filled_level": "Ga with 3 O has 17% (and gains 0.62 e), In with 5 O has 16% (and gains 0.53 e)", "closest_of_those_metals": "Ga–In at 2.73 Å, against 3.46 in the perfect film"}, "metals_about_the_emptied_site": "InGa2"}, "end_over_the_start_eV": {"r²SCAN": 0.9, "HSE06": 1.02, "DD-PBE0": 1.09, "HISS": 1.27, "HSE06, relaxed": 1.01}, "barrier_eV": {"r²SCAN": 1.85, "HSE06": 2.03, "DD-PBE0": 2.13, "HISS": 2.38}, "barrier's_range_across_methods": {"eV": 0.53, "percent_of_their_mean": 25}, "zero-point_change_eV": -0.06, "rates": {"100 °C": {"prefactor_THz": 70.0, "log10_of_the_rate_per_second": {"HSE06": -13.6, "DD-PBE0": -15.0, "HISS": -18.4}, "range_in_decades": 4.8}, "250 °C": {"prefactor_THz": 57.0, "log10_of_the_rate_per_second": {"HSE06": -5.8, "DD-PBE0": -6.8, "HISS": -9.2}, "range_in_decades": 3.4}, "400 °C": {"prefactor_THz": 52.0, "log10_of_the_rate_per_second": {"HSE06": -1.5, "DD-PBE0": -2.3, "HISS": -4.1}, "range_in_decades": 2.6}}, "notes": ["At the saddle, in r²SCAN, the highest filled level lies over the conduction edge or within 0.3 eV of it, so in a larger cell the band may take its electrons.", "At the saddle, a run in relaxed HSE06 failed."]}]}], "note_on_the_runs": "A run of rough relaxations has up to four, with the time of all and the steps of the longest.", "run_times": ["rough r²SCAN relaxations of a search, in our DFT code, 12 runs (167 atoms): 110 to 623 s each on 8 vCPUs (AMD EPYC).", "rough r²SCAN bands, with their saddles and descents, in our DFT code, 53 runs (167 atoms): 104 to 2,662 s each on 8 vCPUs (AMD EPYC, Intel Xeon).", "r²SCAN saddle search and single point, in our DFT code, 5 runs (167 atoms): 349 to 630 s each on 8 vCPUs (AMD EPYC).", "single points in HSE06, DD-PBE0, HISS, with the search for lower states, in our DFT code, 7 runs (167 atoms): 38 to 95 s each on one H200.", "HSE06 saddle search and single point, in our DFT code, 3 runs (167 atoms): 30 to 37 s each on one H200.", "r²SCAN relaxation and single point, in our DFT code, 4 runs (167 atoms): 239 to 355 s each on 8 vCPUs (AMD EPYC).", "HSE06 relaxation and single point, in our DFT code, 4 runs (167 atoms): 21 to 31 s each on one H200.", "the whole cell's rough r²SCAN force constants, by finite differences, in our DFT code, 6 runs (167 atoms): 158 to 189 s each on one H200.", "single points in HSE06, DD-PBE0, HISS, with the search for lower states, in our DFT code (167 atoms): 45 s on one H100."]}